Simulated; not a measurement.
{"property": "ideal shear strength", "host": "Ru2Al3", "host_structure": "Os2Al3-type", "load": "shear on (1 1 0) along [1 -1 0]", "series": ["Ideal strengths of Os2Al3-type Ru2Al3", "The ideal strength of Os2Al3-type crystals in shear on (1 1 0) along [1 -1 0]"], "definition": "The crystal's (1 1 0) planes, whose normal is z, are sheared evenly towards [1 -1 0], which is x, with its atoms and the other five stresses relaxed. The ideal strength is the first peak of the true stress against the engineering strain, along a path that keeps the cell's periodicity and the symmetry that the load leaves. It is an upper bound for a crystal with no defects, and real ones usually fail far below it.", "method": "r²SCAN, PBEsol and RPBE each relaxed the crystal and followed its own path, in VASP 6.6.1 (a patched build), in a cell of 5 atoms with 1,600 k-points and Methfessel–Paxton smearing of 0.2 eV. All values are from plane waves to 600 eV and the PAW datasets Ru_sv_GW and Al. Stresses were corrected for the basis's Pulay stress. An optimiser of ours relaxed whatever the load's symmetry leaves free, until what was left should change the stress by about 1% or 0.02 GPa, though a point, even the peak, can be some 6% high where the crystal is about to give way. The highest point was then nudged, within that symmetry, and relaxed again more tightly. A fall of under 2% or 0.12 GPa isn't counted as a peak. The peak is the highest calculated point, so its strain can be off by half a step, and its stress can be about 2% low. The runs had no spin, and at the highest stress a start from parallel moments found no lower state. r²SCAN's path was tested near its highest stress, and further back if it was unstable there. The test took the phonons by finite displacements (Phonopy), at the 6 wavevectors of a supercell of 30 atoms with 128 k-points, and long waves in every direction from the elastic constants under that stress. It misses instabilities at other wavevectors, and any that has healed by that strain. Wavevectors are in the conventional cell's reciprocal vectors. There is no spin–orbit coupling, zero-point motion or temperature.", "known_errors": "On the cases calculated so far, the main method missed its check against published measurements, most of them taken from abstracts or at second hand: a crystal's lowest limit in shear differed from the stress at an indenter's first pop-in by 38% (1.9 GPa) at the median of 22 crystals, and was the higher in 12, and the order was right in 83% of the pairs whose measurements differ by over 30%. In a sample of cases, a finer k-mesh with less smearing moved most peaks by under 1%, but several metals' by up to 7%. Where a curve pauses, the mesh can also decide whether that pause counts as the first peak, and so change the value severalfold. Single points in a second code, our DFT code, on the same structures gave most peak stresses within 2%, and all over 1 GPa within 6%. A metal's first slope is less certain than its peak. ", "peak_stress_GPa": {"r2SCAN": 17.1, "PBEsol": 14.3, "RPBE": 13.2}, "agreement": "The methods span 3.9 GPa, or 26% of their mean size.", "strain_at_the_peak_percent": {"r2SCAN": 18.6, "PBEsol": 17.5, "RPBE": 17.5}, "how_the_path_ends": {"r2SCAN, PBEsol and RPBE": "The stress passes through a smooth peak."}, "earlier_instability": "In r²SCAN no tested phonon or long wave is clearly unstable at a strain of 17.5%, where the stress is 98% of its highest.", "peak_stress_over_modulus_under_this_load_r2SCAN": 0.155, "unstrained_crystal": {"space_group": "I4/mmm (139)", "conventional_cell_to_which_the_indices_refer": {"r2SCAN": {"a_ang": 3.076, "c_ang": 14.265}, "PBEsol": {"a_ang": 3.075, "c_ang": 14.252}, "RPBE": {"a_ang": 3.119, "c_ang": 14.439}}, "modulus_under_this_load_from_the_elastic_constants_r2SCAN_GPa": 110, "the_same_from_a_parabola_through_the_path's_first_three_points_r2SCAN_GPa": 110, "structure_r2SCAN": {"cell_ang": [[-2.175, -7.132, 0.0], [2.175, -7.132, 0.0], [0.0, 7.132, 2.175]], "atoms_ang": ["Ru 0.000 -5.622 0.000", "Ru 0.000 -8.643 0.000", "Al 0.000 0.000 0.000", "Al 0.000 -2.768 0.000", "Al 0.000 -11.497 0.000"]}}, "path_r2SCAN": {"columns": ["strain_percent", "stress_GPa", "energy_meV_per_atom", "volume_change_percent", "strain_along_z_percent", "the_Al–Al_bond_that_stretches_most_ang"], "rows": ["0.0 | 0.0 | 0.0 | 0.0 | 0.0 | 3.076", "1.4 | 1.54 | 0.9 | 0.0 | 0.0 | 3.098", "3.5 | 3.86 | 5.7 | 0.0 | 0.1 | 3.132", "7.0 | 7.72 | 22.6 | 0.2 | 0.3 | 3.192", "10.5 | 11.4 | 50.7 | 0.4 | 0.6 | 3.255", "14.0 | 14.5 | 88.6 | 0.6 | 1.1 | 3.321", "17.5 | 16.8 | 134.2 | 1.0 | 1.6 | 3.389", "18.6 | 17.1 | 149.1 | 1.1 | 1.8 | 3.411", "19.2 | 17.0 | 158.5 | 1.2 | 1.9 | 3.426", "20.1 | 16.5 | 170.0 | 1.3 | 2.0 | 3.446", "21.0 | 15.8 | 181.1 | 1.4 | 2.1 | 3.467"]}, "tests_of_stability_r2SCAN": {"columns": ["strain_percent", "lowest_phonon", "stiffness_of_the_softest_long_wave_GPa"], "rows": ["17.5 | 2.86 THz at q = (0.5, 0.5, 0) | 43.6"]}, "path_PBEsol_strain_percent_and_stress_GPa": "0.0 0.0; 1.4 1.45; 3.5 3.63; 7.0 7.21; 10.5 10.5; 14.0 13.1; 15.8 14.1; 17.5 14.3; 18.4 14.1; 19.2 13.6; 21.0 12.6", "path_RPBE_strain_percent_and_stress_GPa": "0.0 0.0; 1.4 1.31; 3.5 3.29; 7.0 6.56; 10.5 9.54; 14.0 12.0; 15.8 12.9; 17.5 13.2; 18.4 13.0; 19.2 12.6; 21.0 11.7", "at_the_highest_stress_r2SCAN": {"space_group": "C2/m (12)", "stresses_xx_yy_zz_yz_xz_xy_GPa_tension_positive": [-0.01, -0.01, 0.01, 0.0, 17.1, 0.0], "bonds_in_the_cell_with_their_lengths_unstrained_and_here_ang": ["1 Al–Al: 3.08 to 3.41", "4 Ru–Al: 2.51 to 2.57", "4 Ru–Al: 2.65 to 2.70", "2 Al–Al: 2.70 to 2.73", "4 Ru–Al: 2.51 to 2.52", "4 Ru–Al: 2.65 to 2.65", "2 Al–Al: 2.77 to 2.75", "2 Al–Al: 2.70 to 2.68", "1 Ru–Ru: 3.02 to 2.99", "2 Ru–Al: 2.85 to 2.79", "1 Al–Al: 3.08 to 2.85"], "new_neighbours_ang": ["2 Ru–Ru: 2.85", "2 Al–Al: 2.85"], "structure": {"cell_ang": [[-2.192, -7.033, 0.0], [2.192, -7.033, 0.0], [0.404, 7.033, 2.213]], "atoms_ang": ["Ru 0.000 -5.538 0.000", "Ru 0.000 -8.528 0.000", "Al 0.000 0.000 0.000", "Al 0.000 -2.747 0.000", "Al 0.000 -11.318 0.000"]}}, "run_times": ["r²SCAN relaxation of the crystal, in VASP (5 atoms): 2,189 s on 32 vCPUs (AMD EPYC).", "r²SCAN relaxations along the path, in VASP, 4 runs (5 atoms): 1,190 to 1,590 s each on 32 vCPUs (AMD EPYC).", "r²SCAN single point at the peak, and a trial of moments, in VASP (5 atoms): 1,545 s on 32 vCPUs (AMD EPYC).", "r²SCAN phonons and stiffness of the unstrained crystal, in VASP (20 atoms): 3,780 s on 32 vCPUs (AMD EPYC).", "r²SCAN phonons and stiffness of the strained crystal, in VASP (30 atoms): 9,100 s on 32 vCPUs (Intel Xeon).", "PBEsol relaxation of the crystal, in VASP (5 atoms): 140 s on 32 vCPUs (AMD EPYC).", "PBEsol relaxations along the path, in VASP, 2 runs (5 atoms): 528 to 1,370 s each on 32 vCPUs (AMD EPYC).", "RPBE relaxation of the crystal, in VASP (5 atoms): 182 s on 32 vCPUs (AMD EPYC).", "RPBE relaxations along the path, in VASP (5 atoms): 1,331 s on 32 vCPUs (AMD EPYC)."]}